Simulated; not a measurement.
{"series": "A film of polar (Pca2₁) Hf₀.₅Zr₀.₅O₂, at the polar bulk's lattice, between Ru(0001) electrodes, polarised upwards, with one O vacancy in the outermost layer at the top face", "what_changes": "the film's orientation", "about": "These values are gathered from the members' own records, and the series may have further members that aren't given here. A pair of members is compared in the methods that have both. The methods disagree on it if two put it in opposite orders, each by more than any stated margin, and it's otherwise too close to tell if one is within that margin. Signs are counted likewise. A percentage is null where the mean size is within the margin. Agreement between methods doesn't show that they're right.", "quantities": [{"quantity": "the energy to make the defect, in eV, against half of O₂", "methods_and_checks": ["Each is a shorted, periodic stack at 0 K, relaxed in r²SCAN+rVV10 in VASP from one domain, with interfaces that the learned potential PET-MAD proposed. The other methods are single points on that structure. The electrodes are strained onto the film, by amounts and in cells that can differ between members. An alloy is one ordered arrangement. A stack with an electrode of pure Fe, Co or Ni has collinear spin, and any other has no spin, even if it's magnetic. A defect can trade electrons with the electrodes, and a charged one is then a sheet of charge, which can cost more than a dilute one would. These energies have no measured values to be checked against. Faces of nearly the same energy can have very different barriers, and the search can miss a lower one. Between HfO₂, Hf₀.₅Zr₀.₅O₂ and ZrO₂ on one electrode, beyond the usual shift between those films, 30% of the barriers differed by over 0.25 eV (14% of their mean), and the worst by 2.5 eV, which can reverse the change on switching. So such a difference may come from the face that was found, and not from the film or electrode."], "members": [{"member": "(001), 8 cation planes thick", "note": "There is one in 79 Å², and the emptied site is 17.9 Å above the bottom cation plane. Its cell has 79 Å², with an electrode strained by up to 6%.", "r²SCAN+rVV10": 4.18, "PBEsol": 3.82, "LDA": 4.2, "RPBE": 3.47}, {"member": "(111), 6 cation planes thick", "note": "There is one in 45 Å², and the emptied site is 15.5 Å above the bottom cation plane. Its cell has 45 Å², with an electrode strained by up to 3%.", "r²SCAN+rVV10": 4.13, "PBEsol": 3.78, "LDA": 4.21, "RPBE": 3.32}], "agreement": {"margin": 0.05, "all methods": {"on_each_member's_sign": {"agree": 2, "disagree": 0}, "on_each_pair's_order": {"agree": 0, "disagree": 0, "too_close_to_tell": 1}}, "PBEsol against r²SCAN+rVV10": {"on_each_member's_sign": {"agree": 2, "disagree": 0}, "on_each_pair's_order": {"agree": 0, "disagree": 0, "too_close_to_tell": 1}, "mean_difference": -0.355, "mean_absolute_difference_as_percent_of_the_mean_size": 8.5, "mean_absolute_difference_in_changes_between_members_as_percent_of_their_mean_size": null}, "LDA against r²SCAN+rVV10": {"on_each_member's_sign": {"agree": 2, "disagree": 0}, "on_each_pair's_order": {"agree": 0, "disagree": 0, "too_close_to_tell": 1}, "mean_difference": 0.05, "mean_absolute_difference_as_percent_of_the_mean_size": 1.2, "mean_absolute_difference_in_changes_between_members_as_percent_of_their_mean_size": null}, "RPBE against r²SCAN+rVV10": {"on_each_member's_sign": {"agree": 2, "disagree": 0}, "on_each_pair's_order": {"agree": 0, "disagree": 0, "too_close_to_tell": 1}, "mean_difference": -0.76, "mean_absolute_difference_as_percent_of_the_mean_size": 18.3, "mean_absolute_difference_in_changes_between_members_as_percent_of_their_mean_size": null}}}]}